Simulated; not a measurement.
{"series": "Pairs of Hf on a site of Al with a defect on a site of Al in θ-Al2O3, at the charge -1", "what_changes": "the partner", "about": "These values are gathered from the members' own records, and the series may have further members that aren't given here. A pair of members is compared in the methods that have both. The methods disagree on it if two put it in opposite orders, each by more than any stated margin, and it's otherwise too close to tell if one is within that margin. Signs are counted likewise. A percentage is null where the mean size is within the margin. Agreement between methods doesn't show that they're right.", "quantities": [{"quantity": "the relaxation volume with the Fermi level tied to the valence band's edge, in Å³", "methods_and_checks": ["Plane-wave PAW DFT, from supercells' stresses, with each method on its own lattice. Against measurements, and as a share of their mean size, HSE06 missed the volumes of 12 dopants in Si, Ge, GaAs and diamond by 20% on average, the pressure shifts of 16 levels in Si, Ge, GaAs and InP by 19%, and the traceless dipoles of 6 defects in Si and diamond by 26%, with every clear sign right. Most of those levels' shifts are largely the band's own. No other host was checked, and so no oxide or nitride."], "members": [{"member": "Ga on a site of Al", "HSE06": 13.7, "DD-r²SCAN": 13.3, "r²SCAN": 13.6}, {"member": "Mg on a site of Al", "HSE06": 17.2, "DD-r²SCAN": 16.8, "r²SCAN": 16.9, "HSEsol": 16.6}, {"member": "Si on a site of Al", "HSE06": 13.9, "DD-r²SCAN": 13.5, "r²SCAN": 13.8}, {"member": "a vacancy of Al", "HSE06": 7.9, "DD-r²SCAN": 7.4, "r²SCAN": 7.2}], "agreement": {"margin": 0.7, "all methods": {"on_each_member's_sign": {"agree": 4, "disagree": 0}, "on_each_pair's_order": {"agree": 5, "disagree": 0, "too_close_to_tell": 1}}, "DD-r²SCAN against HSE06": {"on_each_member's_sign": {"agree": 4, "disagree": 0}, "on_each_pair's_order": {"agree": 5, "disagree": 0, "too_close_to_tell": 1}, "mean_difference": -0.425, "mean_absolute_difference_as_percent_of_the_mean_size": 3.2, "mean_absolute_difference_in_changes_between_members_as_percent_of_their_mean_size": 1.1}, "r²SCAN against HSE06": {"on_each_member's_sign": {"agree": 4, "disagree": 0}, "on_each_pair's_order": {"agree": 5, "disagree": 0, "too_close_to_tell": 1}, "mean_difference": -0.3, "mean_absolute_difference_as_percent_of_the_mean_size": 2.3, "mean_absolute_difference_in_changes_between_members_as_percent_of_their_mean_size": 7.1}}}]}